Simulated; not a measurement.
{"material": "F-43m BN(110) on Pnnm In₄Te₃(010)", "family": "junctions of semiconductors and insulators", "design": {"substrate": "In4Te3", "film": "BN F-43m", "fit": 1}, "method": "One abrupt interface between two stoichiometric slabs in vacuum, at 0 K, with the film strained to the substrate. Indices are on the axes of each space group's standard setting. Each crystal was relaxed beforehand in r²SCAN+rVV10 in VASP. The learned potential PET-MAD ranked its faces and endings, and with D3 chose the arrangement, and but for magnetic metals and some other magnets set the film's thinning and inner displacements and each slab's far face, which DFT holds as they are. r²SCAN+rVV10 in our DFT code (PAW, 480 eV, dipole correction) relaxed up to 6 Å on each side of the interface, and the same atoms of each slab alone, for up to three pairs of endings. The values are those of the pair with the highest work of separation less the cost of its two cuts, which is the potential's less what the bare slabs gain in DFT. Band edges are those of the unstrained bulk crystals in HSE06, plus any spin–orbit shift from r²SCAN in VASP, lined up by the atoms' potentials in each slab's middle, and followed to the interface along any field there.", "check_against_measurements": {"summary": "The valence offsets were compared with published measurements on 103 pairs, whatever face was measured, and the conduction offsets on 40, many of them derived from measured gaps. They were 0.91 and 0.93 eV off (root mean square). Half of the valence offsets were within 0.38 eV, but 19 missed by over 1 eV, and the worst by 3.9 eV. Sorted afterwards, those with a face that is said to be made neutral by a partly filled plane, or with a warning of a field, did no better than predicting no change, and those with a gap of over 6 eV were about 1.2 eV off. The work and the dipole are unchecked. About a fifth of the library was added after this comparison: most of its magnets, ordered alloys and semimetals, every crystal of over 24 atoms, and those with Pr, Nd or a noble gas.", "properties": {"valence offset": {"bar": "missed, with a mean error in a change of 0.92 eV, against a bar of 0.35 and 1.76 for predicting no change", "least_change_taken_as_resolved": "0.95 eV"}, "conduction offset": {"bar": "missed, with a mean error in a change of 0.70 eV, against a bar of 0.35 and 1.42 for predicting no change", "least_change_taken_as_resolved": "0.95 eV"}}}, "known_limit": "Our DFT code often warns that a k-mesh, which is shifted off Γ, lacks the crystal's symmetry. For 107 bulk crystals with that warning, the HSE06 gaps were within 0.1 eV of VASP's. Its effect on the slabs is untested.", "warnings": ["Only those faces of In₄Te₃ that have small cells were tried, so it may have one of lower energy.", "Nothing tests how far the two crystals would react in time, or whether this interface could be grown. Other faces, endings or oxygen contents can give very different values."], "substrate": {"formula": "In4Te3", "space_group": "Pnnm", "lattice_lengths_A": [12.834, 15.778, 4.45], "face": "(010)", "cells_in_the_ending": 1, "outer_planes_before_relaxing": "InTe, In at 1.8 Å, Te at 2.7 Å", "on_the_relaxed_bare_face": "each element's outermost atom lies at a depth of 0.0 Å for Te and 0.4 Å for In", "hse06_gap_eV": 0.47, "r2scan_rvv10_gap_without_spin_orbit_coupling_eV": 0.36, "spin_orbit_coupling_included": true, "bare_ionisation_energy_eV": 4.57, "bare_electron_affinity_eV": 4.11}, "film": {"formula": "BN", "space_group": "F-43m", "lattice_lengths_A": [3.611, 3.611, 3.611], "face": "(110)", "cells_in_the_ending": 1, "outer_planes_before_relaxing": "BN, BN at 1.3 Å, BN at 2.6 Å", "on_the_relaxed_bare_face": "each element's outermost atom lies at a depth of 0.0 Å for N and 0.2 Å for B", "note": "The lattice lengths are the unstrained crystal's, and the bare levels the strained film's.", "hse06_gap_eV": 5.79, "r2scan_rvv10_gap_without_spin_orbit_coupling_eV": 4.96, "spin_orbit_coupling_included": false, "bare_ionisation_energy_eV": 8.04, "bare_electron_affinity_eV": 2.25}, "fit": "6 cells of BN(110) on 1 of In₄Te₃(010), with [1-1-2] along [001], in 57.1 Å² and 174 atoms; the film is strained by +2.6% and +0.6% in the plane and −0.1% along its normal", "values": {"valence_offset_eV": -3.36, "conduction_offset_eV": 1.97, "work_of_separation_J_per_m2": 0.21, "shortest_distance_across_A": 2.89, "interface_dipole_eV": 0.11, "alignment": "straddling (type I), with the lower conduction edge in In₄Te₃ and the higher valence edge in In₄Te₃"}, "standard_errors": {}, "definitions": {"valence_offset_eV": "The film's valence edge less the substrate's.", "conduction_offset_eV": "The film's conduction edge less the substrate's.", "work_of_separation_J_per_m2": "The energy to part the interface into two relaxed slabs, with the film still strained.", "shortest_distance_across_A": "The shortest distance between an atom of the substrate and one of the film.", "interface_dipole_eV": "How far joining raises the film's levels against the substrate's, from where a common vacuum level puts them."}, "search": ["the learned potential PET-MAD, with D3's dispersion, relaxed 32 placings, and has a work of separation of 0.29 J/m² for this one", "In₄Te₃ ends, before relaxing and in one cell of its face, in InTe, In at 1.8 Å, Te at 2.7 Å", "BN ends, before relaxing and in one cell of its face, in BN, BN at 1.3 Å, BN at 2.6 Å"], "other_endings": [], "bonding": "shortest distance across 2.89 Å (B–Te, the film's atom first); contacts within 1.17 times their covalent radii and 0.7 Å of both atoms' shortest: none", "structure": {"cell_A": [[4.45, 0.0, 0.0], [0.0, 12.834, 0.0], [0.0, 0.0, 56.0]], "symbols": "Te In In Te In In Te Te In In Te Te In In In In Te Te In In Te Te In In Te Te In In In In Te Te In In Te Te In In Te In In Te B N B N B N B N B N B N B N B N B N B N B N B N B N B N B N B N B N B N B N B N B N B N B N B N B N B N B N B N B N B N B N B N B N B N B N B N B N B N B N B N B N B N B N B N B N B N B N B N B N B N B N B N B N B N B N B N B N B N B N B N B N B N B N B N B N B N", "substrate_atoms": 42, "positions_from_the_learned_potential_A": [[4.45, 8.24, 7.3], [4.45, 11.35, 7.72], [2.22, 8.19, 9.06], [2.22, 10.95, 10.08], [2.23, 6.76, 11.45], [4.45, 10.9, 12.05], [2.23, 1.77, 11.85], [0.01, 8.15, 12.82], [2.22, 4.37, 12.97], [0.01, 0.58, 13.32], [0.0, 4.62, 14.85], [2.22, 10.92, 15.16], [2.22, 7.76, 15.23], [0.0, 1.87, 15.78], [0.0, 10.96, 16.95], [2.22, 5.08, 17.5], [2.22, 1.91, 17.57], [0.0, 8.21, 17.88], [0.0, 12.51, 19.26], [2.22, 8.41, 19.75], [0.0, 4.66, 19.92], [2.22, 11.08, 20.7], [0.0, 1.99, 20.86], [2.22, 6.1, 21.35], [2.22, 1.8, 22.73], [0.0, 8.33, 23.05], [0.0, 11.5, 23.12], [2.22, 4.54, 23.67], [2.22, 8.29, 24.83], [0.0, 1.34, 25.39], [0.0, 4.51, 25.46], [2.22, 11.04, 25.77], [2.21, 6.93, 27.27], [4.44, 10.8, 27.65], [2.23, 1.79, 27.75], [4.44, 8.19, 28.71], [2.17, 4.5, 28.71], [0.02, 0.39, 29.12], [4.39, 4.59, 30.56], [0.05, 1.86, 31.5], [1.75, 4.78, 33.59], [2.29, 1.69, 33.2], [1.8, 2.39, 48.49], [2.01, 3.83, 48.7], [1.21, 4.42, 47.5], [4.2, 3.86, 47.48], [3.44, 4.42, 46.16], [1.96, 3.88, 46.17], [1.22, 4.41, 44.91], [4.18, 3.88, 44.91], [1.96, 2.27, 43.63], [1.96, 3.88, 43.63], [1.22, 4.41, 42.36], [4.18, 3.88, 42.36], [3.44, 4.41, 41.08], [1.96, 3.88, 41.08], [1.22, 4.41, 39.81], [4.18, 3.88, 39.81], [3.44, 4.42, 38.57], [1.97, 3.88, 38.54], [1.22, 4.42, 37.25], [4.22, 3.86, 37.24], [3.32, 4.52, 36.25], [2.03, 3.84, 36.01], [3.28, 4.53, 48.49], [3.49, 5.97, 48.7], [2.7, 6.55, 47.5], [1.24, 6.0, 47.48], [0.47, 6.56, 46.16], [3.44, 6.02, 46.17], [2.7, 6.55, 44.91], [1.22, 6.02, 44.91], [3.44, 4.41, 43.63], [3.44, 6.02, 43.63], [2.7, 6.55, 42.36], [1.22, 6.02, 42.36], [0.48, 6.55, 41.08], [3.44, 6.02, 41.08], [2.7, 6.55, 39.81], [1.22, 6.02, 39.81], [0.47, 6.56, 38.56], [3.45, 6.02, 38.54], [2.71, 6.56, 37.23], [1.25, 6.0, 37.23], [0.34, 6.67, 36.23], [3.51, 5.96, 36.0], [1.8, 8.8, 48.49], [2.01, 10.25, 48.7], [1.21, 10.83, 47.5], [4.2, 10.28, 47.48], [3.44, 10.83, 46.16], [1.96, 10.3, 46.17], [1.22, 10.83, 44.91], [4.18, 10.3, 44.91], [1.96, 8.69, 43.63], [1.96, 10.3, 43.63], [1.22, 10.83, 42.36], [4.18, 10.3, 42.36], [3.44, 10.83, 41.08], [1.96, 10.3, 41.08], [1.22, 10.83, 39.81], [4.18, 10.3, 39.81], [3.44, 10.83, 38.56], [1.96, 10.3, 38.54], [1.22, 10.83, 37.22], [4.21, 10.27, 37.23], [3.29, 10.93, 36.23], [2.02, 10.24, 36.01], [0.32, 6.66, 48.49], [0.53, 8.11, 48.7], [4.18, 8.69, 47.5], [2.72, 8.14, 47.48], [1.96, 8.69, 46.16], [0.47, 8.16, 46.17], [4.18, 8.69, 44.91], [2.7, 8.16, 44.91], [0.48, 6.55, 43.63], [0.48, 8.16, 43.63], [4.18, 8.69, 42.36], [2.7, 8.16, 42.36], [1.96, 8.69, 41.08], [0.48, 8.16, 41.08], [4.18, 8.69, 39.81], [2.7, 8.16, 39.81], [1.96, 8.7, 38.56], [0.48, 8.16, 38.54], [4.19, 8.69, 37.22], [2.73, 8.14, 37.23], [1.81, 8.8, 36.23], [0.54, 8.1, 36.0], [3.28, 10.94, 48.49], [3.49, 12.39, 48.7], [2.7, 0.14, 47.5], [1.24, 12.42, 47.48], [0.47, 0.14, 46.16], [3.44, 12.44, 46.17], [2.7, 0.14, 44.91], [1.22, 12.44, 44.91], [3.44, 10.83, 43.63], [3.44, 12.44, 43.63], [2.7, 0.14, 42.36], [1.22, 12.44, 42.36], [0.48, 0.14, 41.08], [3.44, 12.44, 41.08], [2.7, 0.14, 39.81], [1.22, 12.44, 39.81], [0.47, 0.13, 38.56], [3.44, 12.44, 38.54], [2.71, 0.13, 37.22], [1.24, 12.42, 37.23], [0.31, 0.24, 36.23], [3.5, 12.38, 36.01], [0.32, 0.25, 48.49], [0.53, 1.69, 48.7], [4.18, 2.28, 47.5], [2.72, 1.72, 47.48], [1.96, 2.28, 46.16], [0.47, 1.74, 46.17], [4.18, 2.27, 44.91], [2.7, 1.74, 44.91], [0.48, 0.14, 43.63], [0.48, 1.74, 43.63], [4.18, 2.27, 42.36], [2.7, 1.74, 42.36], [1.96, 2.27, 41.08], [0.48, 1.74, 41.08], [4.18, 2.27, 39.81], [2.7, 1.74, 39.81], [1.96, 2.27, 38.56], [0.48, 1.74, 38.54], [4.19, 2.27, 37.23], [2.72, 1.73, 37.22], [1.81, 2.36, 36.2], [0.52, 1.7, 36.01]], "relaxed_positions_A": [[4.45, 8.24, 7.3], [4.45, 11.35, 7.72], [2.22, 8.19, 9.06], [2.22, 10.95, 10.08], [2.23, 6.76, 11.45], [4.45, 10.9, 12.05], [2.23, 1.77, 11.85], [0.01, 8.15, 12.82], [2.22, 4.37, 12.97], [0.01, 0.58, 13.32], [0.0, 4.62, 14.85], [2.22, 10.92, 15.16], [2.22, 7.76, 15.23], [0.0, 1.87, 15.78], [0.0, 10.96, 16.95], [2.22, 5.08, 17.5], [2.22, 1.91, 17.57], [0.0, 8.21, 17.88], [0.0, 12.51, 19.26], [2.22, 8.41, 19.75], [0.0, 4.66, 19.92], [2.22, 11.08, 20.7], [0.0, 1.99, 20.86], [2.22, 6.1, 21.35], [2.22, 1.8, 22.73], [0.0, 8.33, 23.05], [0.0, 11.5, 23.12], [2.22, 4.54, 23.67], [2.22, 8.29, 24.83], [0.0, 1.34, 25.39], [0.0, 4.51, 25.46], [2.22, 11.04, 25.77], [2.22, 7.02, 27.34], [4.45, 10.82, 27.63], [2.25, 1.83, 27.82], [4.45, 8.26, 28.8], [2.19, 4.55, 28.71], [0.03, 0.39, 29.13], [4.42, 4.6, 30.65], [0.13, 1.82, 31.53], [2.03, 4.79, 33.18], [2.37, 1.67, 33.3], [1.79, 2.38, 48.42], [2.0, 3.83, 48.63], [1.2, 4.41, 47.43], [4.19, 3.86, 47.41], [3.43, 4.41, 46.09], [1.95, 3.88, 46.1], [1.21, 4.41, 44.84], [4.17, 3.88, 44.84], [1.95, 2.27, 43.56], [1.95, 3.88, 43.56], [1.21, 4.41, 42.29], [4.17, 3.88, 42.29], [3.43, 4.41, 41.01], [1.95, 3.88, 41.01], [1.21, 4.41, 39.74], [4.17, 3.88, 39.74], [3.43, 4.41, 38.49], [1.95, 3.88, 38.47], [1.2, 4.42, 37.15], [4.19, 3.87, 37.16], [3.29, 4.52, 36.16], [2.0, 3.86, 35.94], [3.27, 4.52, 48.42], [3.48, 5.97, 48.63], [2.69, 6.55, 47.43], [1.23, 6.0, 47.41], [0.46, 6.55, 46.09], [3.43, 6.02, 46.1], [2.69, 6.55, 44.84], [1.21, 6.02, 44.84], [3.43, 4.41, 43.56], [3.43, 6.02, 43.56], [2.69, 6.55, 42.29], [1.21, 6.02, 42.29], [0.47, 6.55, 41.01], [3.43, 6.02, 41.01], [2.69, 6.55, 39.74], [1.21, 6.02, 39.74], [0.46, 6.56, 38.48], [3.43, 6.02, 38.47], [2.68, 6.56, 37.14], [1.22, 6.01, 37.16], [0.32, 6.66, 36.15], [3.49, 5.97, 35.94], [1.79, 8.8, 48.42], [2.0, 10.25, 48.63], [1.2, 10.83, 47.43], [4.19, 10.28, 47.41], [3.43, 10.83, 46.09], [1.95, 10.29, 46.1], [1.21, 10.83, 44.84], [4.17, 10.29, 44.84], [1.95, 8.69, 43.56], [1.95, 10.29, 43.56], [1.21, 10.83, 42.29], [4.17, 10.29, 42.29], [3.43, 10.83, 41.01], [1.95, 10.29, 41.01], [1.21, 10.83, 39.74], [4.17, 10.29, 39.74], [3.43, 10.84, 38.48], [1.95, 10.3, 38.47], [1.2, 10.84, 37.14], [4.19, 10.28, 37.16], [3.28, 10.94, 36.15], [2.0, 10.25, 35.94], [0.31, 6.66, 48.42], [0.52, 8.11, 48.63], [4.17, 8.69, 47.43], [2.71, 8.14, 47.41], [1.95, 8.69, 46.09], [0.46, 8.15, 46.1], [4.17, 8.69, 44.84], [2.69, 8.15, 44.84], [0.47, 6.55, 43.56], [0.47, 8.15, 43.56], [4.17, 8.69, 42.29], [2.69, 8.15, 42.29], [1.95, 8.69, 41.01], [0.47, 8.15, 41.01], [4.17, 8.69, 39.74], [2.69, 8.15, 39.74], [1.94, 8.7, 38.49], [0.46, 8.16, 38.47], [4.16, 8.7, 37.14], [2.7, 8.14, 37.16], [1.79, 8.8, 36.15], [0.52, 8.11, 35.94], [3.27, 10.94, 48.42], [3.48, 12.39, 48.63], [2.69, 0.13, 47.43], [1.23, 12.42, 47.41], [0.46, 0.14, 46.09], [3.43, 12.43, 46.1], [2.69, 0.13, 44.84], [1.21, 12.43, 44.84], [3.43, 10.83, 43.56], [3.43, 12.43, 43.56], [2.69, 0.13, 42.29], [1.21, 12.43, 42.29], [0.47, 0.13, 41.01], [3.43, 12.43, 41.01], [2.69, 0.13, 39.74], [1.21, 12.43, 39.74], [0.46, 0.14, 38.48], [3.43, 12.44, 38.47], [2.68, 0.15, 37.13], [1.22, 12.43, 37.16], [0.31, 0.25, 36.14], [3.48, 12.38, 35.95], [0.31, 0.25, 48.42], [0.52, 1.69, 48.63], [4.17, 2.27, 47.43], [2.71, 1.72, 47.41], [1.95, 2.27, 46.09], [0.46, 1.74, 46.1], [4.17, 2.27, 44.84], [2.69, 1.74, 44.84], [0.47, 0.13, 43.56], [0.47, 1.74, 43.56], [4.17, 2.27, 42.29], [2.69, 1.74, 42.29], [1.95, 2.27, 41.01], [0.47, 1.74, 41.01], [4.17, 2.27, 39.74], [2.69, 1.74, 39.74], [1.94, 2.27, 38.47], [0.46, 1.74, 38.47], [4.16, 2.27, 37.14], [2.7, 1.73, 37.15], [1.82, 2.36, 36.05], [0.5, 1.7, 35.95]], "largest_force_eV_per_A": 0.116}, "run_times": ["structure search with the learned potential PET-MAD and D3 (174 atoms): 474 s on 16 vCPUs (Intel Xeon).", "r²SCAN+rVV10 potentials and edges of a bulk crystal in our DFT code, 2 runs (2 to 28 atoms): 5 to 22 s each on 16 vCPUs (AMD EPYC, Intel Xeon).", "HSE06 band edges of a bulk crystal in our DFT code (28 atoms): 15 s on 60 vCPUs (AMD EPYC).", "HSE06 band edges of a bulk crystal in our DFT code (2 atoms): 6 s on 16 vCPUs (AMD EPYC).", "r²SCAN+rVV10 relaxation of a slab in our DFT code, 3 runs (42 to 174 atoms): 139 to 2,300 s each on 16 vCPUs (Intel Xeon).", "r²SCAN+rVV10 single point of a slab in our DFT code, 3 runs (42 to 174 atoms): 45 to 274 s each on 16 vCPUs (Intel Xeon)."]}